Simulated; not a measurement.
{"series": "Reactions with CH3CH(CH3)OH in the gas: protolysis, by its H–CH3CH(CH3)O, at a precursor's N(CH3)2", "what_changes": "the precursor, which may be a fragment of one or the product of its earlier exchanges, and may never have been made", "about": "These values are gathered from the members' own records, and the series may have further members that aren't given here. A pair of members is compared in the methods that have both. The methods disagree on it if two put it in opposite orders, each by more than any stated margin, and it's otherwise too close to tell if one is within that margin. Signs are counted likewise. A percentage is null where the mean size is within the margin. Agreement between methods doesn't show that they're right.", "quantities": [{"quantity": "the reaction's enthalpy at 298 K, in kJ/mol", "methods_and_checks": ["Single points in def2-TZVPD in PySCF, on ωB97X-D3(BJ) structures (or in a few cases ωB97X-V's) that the learned potential OrbMol-v2 proposed, with harmonic thermal terms. Each is one reaction of free molecules in the gas, which was listed by rule, and the pair may react faster in another way. Against measurements on small molecules, ωB97M-V missed three of our five marks. Its reaction enthalpies are off by 7 kJ/mol on average (8%) in 27 cases with no transition metal, which passed, and by 20 (24%) in 14 with one, which missed. Its 16 rates of abstraction are off threefold on average, which passed. Its 12 other rates are off twentyfold, and their changes between like cases by 106%, which missed. The worst are its only two of transition metals: Ti(NMe2)4 with NH3 is ten million times too slow, for no known reason, and Fe(CO)4 with H2, which changes spin, 20,000 times too fast. Its 20 activation energies are off by 7 kJ/mol (42%), which missed. In that order CCSD(T), which lacks that Ti case, is off by 6%, 16%, elevenfold, eightfold and 21%. Four more cases have no calculated rate. Nearly all the rates are of silanes and germanes, and none is of Mo, W, Ru, Rh or Ir, nor of an exchange between centres, a silylation, an addition to an oxo or a transfer of O."], "members": [{"member": "Hf(N(CH3)2)4 + CH3CH(CH3)OH → Hf(CH3CH(CH3)O)(N(CH3)2)3 + HN(CH3)2", "note": "Its own record has doubts.", "ωB97M-V": -76.0, "PW6B95-D3(BJ)": -75.6, "PBE0-D3(BJ)": -71.9, "r²SCAN-D4": -76.1}, {"member": "Mo((CH3)3CN)2(N(CH3)2)2 + CH3CH(CH3)OH → Mo(CH3CH(CH3)O)((CH3)3CN)2(N(CH3)2) + HN(CH3)2", "ωB97M-V": -34.4, "PW6B95-D3(BJ)": -35.7, "PBE0-D3(BJ)": -30.7, "r²SCAN-D4": -35.8}, {"member": "Mo(N(CH3)2)4 + CH3CH(CH3)OH → Mo(CH3CH(CH3)O)(N(CH3)2)3 + HN(CH3)2", "ωB97M-V": -23.7, "PW6B95-D3(BJ)": -25.4, "PBE0-D3(BJ)": -17.5, "r²SCAN-D4": -21.9}, {"member": "Nb((CH3)3CN)(N(CH3)2)3 + CH3CH(CH3)OH → Nb(CH3CH(CH3)O)((CH3)3CN)(N(CH3)2)2 + HN(CH3)2", "note": "Its own record has doubts.", "ωB97M-V": -65.1, "PW6B95-D3(BJ)": -64.0, "PBE0-D3(BJ)": -61.9, "r²SCAN-D4": -64.7}, {"member": "Nb(N(CH3)2)5 + CH3CH(CH3)OH → Nb(CH3CH(CH3)O)(N(CH3)2)4 + HN(CH3)2", "note": "Its own record has doubts.", "ωB97M-V": -62.2, "PW6B95-D3(BJ)": -56.8, "PBE0-D3(BJ)": -58.4, "r²SCAN-D4": -60.8}, {"member": "SiH3N(CH3)2 + CH3CH(CH3)OH → SiH3OCH(CH3)2 + HN(CH3)2", "ωB97M-V": -40.6, "PW6B95-D3(BJ)": -41.1, "PBE0-D3(BJ)": -37.4, "r²SCAN-D4": -41.9}, {"member": "Ta((CH3)3CN)(N(CH3)2)3 + CH3CH(CH3)OH → Ta(CH3CH(CH3)O)((CH3)3CN)(N(CH3)2)2 + HN(CH3)2", "note": "Its own record has doubts.", "ωB97M-V": -65.5, "PW6B95-D3(BJ)": -64.4, "PBE0-D3(BJ)": -62.4, "r²SCAN-D4": -65.4}, {"member": "Ta(N(CH3)2)5 + CH3CH(CH3)OH → Ta(CH3CH(CH3)O)(N(CH3)2)4 + HN(CH3)2", "note": "Its own record has doubts.", "ωB97M-V": -68.0, "PW6B95-D3(BJ)": -63.9, "PBE0-D3(BJ)": -64.2, "r²SCAN-D4": -66.6}, {"member": "Ti(N(CH3)2)4 + CH3CH(CH3)OH → Ti(CH3CH(CH3)O)(N(CH3)2)3 + HN(CH3)2", "note": "Its own record has doubts.", "ωB97M-V": -67.0, "PW6B95-D3(BJ)": -66.6, "PBE0-D3(BJ)": -64.2, "r²SCAN-D4": -67.3}], "agreement": {"margin": 4.0, "all methods": {"on_each_member's_sign": {"agree": 9, "disagree": 0}, "on_each_pair's_order": {"agree": 28, "disagree": 0, "too_close_to_tell": 8}}, "PW6B95-D3(BJ) against ωB97M-V": {"on_each_member's_sign": {"agree": 9, "disagree": 0}, "on_each_pair's_order": {"agree": 28, "disagree": 0, "too_close_to_tell": 8}, "mean_difference": 1.0, "mean_absolute_difference_as_percent_of_the_mean_size": 3.2, "mean_absolute_difference_in_changes_between_members_as_percent_of_their_mean_size": 13.2}, "PBE0-D3(BJ) against ωB97M-V": {"on_each_member's_sign": {"agree": 9, "disagree": 0}, "on_each_pair's_order": {"agree": 28, "disagree": 0, "too_close_to_tell": 8}, "mean_difference": 3.77, "mean_absolute_difference_as_percent_of_the_mean_size": 6.7, "mean_absolute_difference_in_changes_between_members_as_percent_of_their_mean_size": 5.0}, "r²SCAN-D4 against ωB97M-V": {"on_each_member's_sign": {"agree": 9, "disagree": 0}, "on_each_pair's_order": {"agree": 28, "disagree": 0, "too_close_to_tell": 8}, "mean_difference": 0.222, "mean_absolute_difference_as_percent_of_the_mean_size": 1.6, "mean_absolute_difference_in_changes_between_members_as_percent_of_their_mean_size": 6.8}}}, {"quantity": "the enthalpy of the fastest path's highest saddle over the free reactants at 298 K, in kJ/mol", "methods_and_checks": ["Single points in def2-TZVPD in PySCF, on ωB97X-D3(BJ) structures (or in a few cases ωB97X-V's) that the learned potential OrbMol-v2 proposed, with harmonic thermal terms. Each is one reaction of free molecules in the gas, which was listed by rule, and the pair may react faster in another way. Against measurements on small molecules, ωB97M-V missed three of our five marks. Its reaction enthalpies are off by 7 kJ/mol on average (8%) in 27 cases with no transition metal, which passed, and by 20 (24%) in 14 with one, which missed. Its 16 rates of abstraction are off threefold on average, which passed. Its 12 other rates are off twentyfold, and their changes between like cases by 106%, which missed. The worst are its only two of transition metals: Ti(NMe2)4 with NH3 is ten million times too slow, for no known reason, and Fe(CO)4 with H2, which changes spin, 20,000 times too fast. Its 20 activation energies are off by 7 kJ/mol (42%), which missed. In that order CCSD(T), which lacks that Ti case, is off by 6%, 16%, elevenfold, eightfold and 21%. Four more cases have no calculated rate. Nearly all the rates are of silanes and germanes, and none is of Mo, W, Ru, Rh or Ir, nor of an exchange between centres, a silylation, an addition to an oxo or a transfer of O."], "members": [{"member": "Hf(N(CH3)2)4 + CH3CH(CH3)OH → Hf(CH3CH(CH3)O)(N(CH3)2)3 + HN(CH3)2", "note": "Its own record has doubts.", "ωB97M-V": -50.4, "PW6B95-D3(BJ)": -43.7, "PBE0-D3(BJ)": -48.9, "r²SCAN-D4": -53.0}, {"member": "Mo((CH3)3CN)2(N(CH3)2)2 + CH3CH(CH3)OH → Mo(CH3CH(CH3)O)((CH3)3CN)2(N(CH3)2) + HN(CH3)2", "ωB97M-V": -1.1, "PW6B95-D3(BJ)": 4.3, "PBE0-D3(BJ)": 1.5, "r²SCAN-D4": -2.1}, {"member": "Mo(N(CH3)2)4 + CH3CH(CH3)OH → Mo(CH3CH(CH3)O)(N(CH3)2)3 + HN(CH3)2", "ωB97M-V": 7.1, "PW6B95-D3(BJ)": 13.6, "PBE0-D3(BJ)": 10.5, "r²SCAN-D4": 4.0}, {"member": "Nb((CH3)3CN)(N(CH3)2)3 + CH3CH(CH3)OH → Nb(CH3CH(CH3)O)((CH3)3CN)(N(CH3)2)2 + HN(CH3)2", "note": "Its own record has doubts.", "ωB97M-V": -27.7, "PW6B95-D3(BJ)": -20.6, "PBE0-D3(BJ)": -29.2, "r²SCAN-D4": -35.1}, {"member": "Nb(N(CH3)2)5 + CH3CH(CH3)OH → Nb(CH3CH(CH3)O)(N(CH3)2)4 + HN(CH3)2", "note": "Its own record has doubts.", "ωB97M-V": -21.4, "PW6B95-D3(BJ)": -16.8, "PBE0-D3(BJ)": -14.0, "r²SCAN-D4": -22.8}, {"member": "SiH3N(CH3)2 + CH3CH(CH3)OH → SiH3OCH(CH3)2 + HN(CH3)2", "ωB97M-V": 50.8, "PW6B95-D3(BJ)": 54.8, "PBE0-D3(BJ)": 43.6, "r²SCAN-D4": 39.1}, {"member": "Ta((CH3)3CN)(N(CH3)2)3 + CH3CH(CH3)OH → Ta(CH3CH(CH3)O)((CH3)3CN)(N(CH3)2)2 + HN(CH3)2", "note": "Its own record has doubts.", "ωB97M-V": -31.9, "PW6B95-D3(BJ)": -23.4, "PBE0-D3(BJ)": -31.9, "r²SCAN-D4": -37.6}, {"member": "Ta(N(CH3)2)5 + CH3CH(CH3)OH → Ta(CH3CH(CH3)O)(N(CH3)2)4 + HN(CH3)2", "note": "Its own record has doubts.", "ωB97M-V": -31.5, "PW6B95-D3(BJ)": -26.9, "PBE0-D3(BJ)": -23.1, "r²SCAN-D4": -30.7}, {"member": "Ti(N(CH3)2)4 + CH3CH(CH3)OH → Ti(CH3CH(CH3)O)(N(CH3)2)3 + HN(CH3)2", "note": "Its own record has doubts.", "ωB97M-V": -12.9, "PW6B95-D3(BJ)": -10.1, "PBE0-D3(BJ)": -14.4, "r²SCAN-D4": -20.2}], "agreement": {"margin": 4.0, "all methods": {"on_each_member's_sign": {"agree": 7, "disagree": 0, "too_close_to_tell": 2}, "on_each_pair's_order": {"agree": 31, "disagree": 1, "too_close_to_tell": 4}}, "PW6B95-D3(BJ) against ωB97M-V": {"on_each_member's_sign": {"agree": 8, "disagree": 0, "too_close_to_tell": 1}, "on_each_pair's_order": {"agree": 32, "disagree": 0, "too_close_to_tell": 4}, "mean_difference": 5.58, "mean_absolute_difference_as_percent_of_the_mean_size": 21.4, "mean_absolute_difference_in_changes_between_members_as_percent_of_their_mean_size": 6.4}, "PBE0-D3(BJ) against ωB97M-V": {"on_each_member's_sign": {"agree": 8, "disagree": 0, "too_close_to_tell": 1}, "on_each_pair's_order": {"agree": 32, "disagree": 0, "too_close_to_tell": 4}, "mean_difference": 1.46, "mean_absolute_difference_as_percent_of_the_mean_size": 14.3, "mean_absolute_difference_in_changes_between_members_as_percent_of_their_mean_size": 17.0}, "r²SCAN-D4 against ωB97M-V": {"on_each_member's_sign": {"agree": 7, "disagree": 0, "too_close_to_tell": 2}, "on_each_pair's_order": {"agree": 32, "disagree": 0, "too_close_to_tell": 4}, "mean_difference": -4.38, "mean_absolute_difference_as_percent_of_the_mean_size": 17.5, "mean_absolute_difference_in_changes_between_members_as_percent_of_their_mean_size": 14.1}}}]}